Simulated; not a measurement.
{"step": "Hacac* → acac* + H*", "abbreviations": {"Hacac": "acetylacetone (enol), C5H8O2", "acac": "acetylacetonate, C5H7O2"}, "face": "Mo(321)", "method": "r²SCAN+rVV10 single points in two plane-wave PAW programs, our DFT code and VASP 6.6.1 (at 600 eV, mostly on its GW or hard potentials, with real-space projectors and from a rough start in RPBE), on a saddle and the minima on its two sides, as rev-vdW-DF2 made them from a learned potential's path. They share the slab of 66 atoms, the k-mesh and the smearing. Both values are without spin, so that they can be compared. rev-vdW-DF2 found no moment at the saddle, though r²SCAN may have a lower, magnetic state. The minima needn't be the lowest states of the reactants and products, and a star marks what is adsorbed. This tests the programs, and says nothing of the functional's own error.", "bonded": {"before": "C to 1 Mo (×2); O to 2 Mo; C to 2 Mo; O to 1 Mo", "top": "C to 1 Mo (×2); O to 2 Mo; C to 2 Mo; O to 1 Mo; H to 1 Mo", "after": "C to 1 Mo (×2); O to 2 Mo; C to 2 Mo; O to 1 Mo; H to 3 Mo"}, "top_above_the_minimum_before_it_eV": {"our DFT code": 0.555, "VASP": 0.553, "difference": "0.002 eV, 0.4% of their mean size"}, "top_above_the_minimum_after_it_eV": {"our DFT code": 1.671, "VASP": 1.669, "difference": "0.002 eV, 0.1% of their mean size"}, "run_times": ["r²SCAN+rVV10 single point on a slab in our DFT code, with a search for lower electronic states, 3 runs (81 atoms): 166 to 334 s each on 16 vCPUs (AMD EPYC, Intel Xeon)."]}